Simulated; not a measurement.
{"film": "amorphous InGaZnO₄", "defect": "one added O", "series": "Added O atoms in amorphous InGaZnO₄, from site to site", "method": "Plane-wave PAW DFT in our DFT code, at the one k-point (¼, ¼, ¼) and at the film's own fixed lattice. r²SCAN found the structures, with the middle of a smooth cutoff at 330 eV in the searches and then at 540 eV. HSE06, DD-PBE0 and HISS are single points at those structures, at 510 eV. DD-PBE0 has 1/ε∞ = 0.276 of exact exchange, by the film's calculated ε∞, and HISS is a double range-separated hybrid. An even number of electrons was relaxed without spin, and then tested for a lower magnetic state in r²SCAN, but in the hybrids only at a peroxide's saddles with a narrow gap. \"HSE06, relaxed\" is no single point, but has each structure converged again in HSE06. At each charge DFT relaxed starting structures about the site. Where a first round of those gave a form of the wanted sort, with an even number of electrons, a learned potential proposed more. The lowest form of that sort was taken, which needn't be the lowest in the cell. Where hops were searched, it then settled, step by step, into any lower minimum that it reaches with its charge kept, either over less than 0.2 eV or, if that minimum is no hop away, by a way no higher than its lowest hop. The film wasn't annealed about it. At −2 the added O is an oxide ion like the rest, and is taken to be the one that is left over when all O are matched to the perfect film's sites by the least movement. At 0 two O are bonded, as a peroxide. The first starts lay within about 3.5 Å of the chosen O, and were followed wherever they relaxed to. The charge −1, which has one hole within 4.2 Å of the added O, was searched from their forms. A single hole counts as trapped if two atoms have at least 0.45 of its spin in r²SCAN, by Hirshfeld's moments. r²SCAN tends to spread a hole, and to distort the film too little about it. It may find none where a hybrid would, and the hybrids' single points may bind one too weakly. That, or a missed form, would make the correlation energy U too low. So a hole was also relaxed in HSE06 directly, with the metals pushed back from one O near the defect, and the spin set there. It began from r²SCAN's lowest minimum, or from the form with no hole, and r²SCAN's starts may include its result. In \"HSE06, relaxed\", levels and comparisons between sites take the lower of the two forms, unless that hole went over 4.2 Å away. Where it's over 0.1 eV the lower, those comparisons leave out the other methods' values that involve this charge, as a film's means always do. They leave out those values in every method where HSE06's hole didn't stay at the defect, and r²SCAN's lies over 0.2 eV above one that spread or went elsewhere. A hop moves the defect by over 1.5 Å, or changes which anions are bonded to each other. It keeps its charge all the way, and in r²SCAN has a barrier back of at least 0.15 eV. Ways on which the charge leaves for a band weren't aimed at, and don't count. An oxide ion often moves by pushing on the next, so any O within 3 Å of it may make that move. But where the spare's own place moves no more than 1.5 Å, it's called a rearrangement, and isn't ranked among the ion's hops. A peroxide's paths were searched without spin, so a lower one on which its two holes part would be missed. A hop's barrier is r²SCAN's highest saddle over the start, with no zero-point energy or correction for images. Where it has several, those within 0.1 eV of that one were tested too, and some lower ones, as where its prefactor is large. So was every saddle at which a peroxide's bond is over 1.6 Å long, or shared with a third O, as the hybrids raise those. Its rate adds the waiting time over any of them that lengthens the wait by a quarter or more in some method. An untested one may still be the slowest. A rate is along that one way, and counts no time in any minimum but the start. A hop's end may fall further. A single hop may be undone, so these aren't the activation energies of diffusion. Climbing-image nudged elastic bands (NEBs) ran towards the likeliest neighbouring minima. A saddle was sought at each hump, and any that converged was relaxed down both sides, until saddles, or NEBs with no hump, joined the two ends, or a few rounds had run. The lowest hops found are given, with each sort of end in turn. Rates are from harmonic transition-state theory with quantum modes and no thermal expansion, times Skodje and Truhlar's tunnelling factor for a parabolic barrier. A prefactor is one saddle's rate divided by exp(−barrier/kT), so it includes the zero-point energy, which the barrier leaves out. Every method's rate has r²SCAN's prefactor, in which any other mode within 15 cm⁻¹ of zero counts as 15. The modes are the whole cell's, at the lower cutoff. Structures and charges are r²SCAN's. A way that was still unjoined after a few rounds of NEBs was dropped, unless those put it under every joined hop, in which case more were run. In, Ga and Zn count as bonded to O, F or N within 2.65, 2.35 and 2.5 Å, and to Cl within 0.35 more. Two anions are bonded within 2.1 Å, or 2.3 with Cl. A metal's count of O leaves out an added O₂. Its bond to O is broken or made if it passes that length by 0.15 Å on both sides.", "film's_making": "The film is modelled by 8 cubic, periodic and stoichiometric cells of 168 atoms, with no surface and no hydrogen of their own. A learned potential cooled each from a melt, at 10 K/ps from 1,900 to 700 K, at no pressure. r²SCAN relaxed the cells to zero pressure, though a cube keeps a shear stress of about 1 GPa, and aged them: it put a vacancy (neutral, and +2) or a proton at each O, or a hydride beside each metal atom, relaxed, undid that and relaxed again, and kept any form that was over 0.04 eV lower with no O–O or metal–metal bond. A wider search can still find lower ones. A sputtered or ALD film isn't made so, and its structure may differ.", "known_errors": "At 14 sites of seven such defects in two compositions, r²SCAN's search was repeated with about twice the starts and paths. Two, of F and Cl in an O's place, found lower starts and hadn't ended. Of the others' 14 lowest barriers, eight stayed within 0.05 eV, and six fell, by 3 to 23%, so a lower hop is often missed. Converged again in cells four times as large, in r²SCAN at the lower cutoff, 13 barriers moved by 0.06 eV (root mean square; 4% of their mean), and one of them by about 20%. Another, which moves 26 atoms, didn't converge there. At the same structures, 94 r²SCAN barriers, none of them O₂'s, differed in VASP by 0.05 eV (root mean square; 4% of their mean), and the oxide ion's by 9%. Against the RPA at the same structures, 131 barriers of F, Cl, N₂ and the oxide ion differed by 8% in r²SCAN, 4% in HSE06, 5% in DD-PBE0 and 14% in HISS (root mean squares, over their mean of 1.3 eV). But 31 of a peroxide were on average 5% under the RPA's in r²SCAN, and 28% over it in HSE06, 33% in DD-PBE0 and 55% in HISS. These defects' prefactors weren't tested, and nor was the harmonic approximation.", "lab_check": "We know of no measured barrier or rate that is surely this defect's, so these values are unchecked.", "cell": {"atoms": "In24 Ga24 Zn24 O96", "side_Å": 12.96, "film's_density_g/cm³": 5.84}, "site": "cell 4, site 92, an O that was chosen at random, apart from its cell's others", "charges": [{"charge": "−2", "start": {"it_is": "an oxide ion", "its_anions": [{"atom": "O", "its_metals_(and_how_many_O_each_has)": "Ga at 1.88 Å (5 O), Zn at 2.00 Å (4 O), Zn at 2.21 Å (5 O), In at 2.25 Å (5 O)", "Bader_charge_e": -1.3}]}, "other_charges'_lowest_forms,_with_electrons_at_the_conduction_edge": {"0": {"away_Å": 5.2, "over_this_start,_with_that_move_but_no_barrier_eV": {"r²SCAN": 2.3, "HSE06": 2.58, "DD-PBE0": 3.38, "HISS": 3.36, "HSE06, relaxed": 2.62}}, "−1": {"away_Å": 0.9, "over_this_start,_with_that_move_but_no_barrier_eV": {"r²SCAN": 1.17, "HSE06": 1.5, "DD-PBE0": 1.9, "HISS": 1.86, "HSE06, relaxed": 1.52}}}, "search": "47 relaxations at neighbouring places, 39 NEBs and 39 saddles, some of which may be the same", "hops": [{"hop": "the spare oxide ion moves on", "the_spare's_place_moves,_whichever_O_takes_it,_by_Å": 6.63, "saddles_on_the_way": 3, "film's_change": {"furthest_move": "O by 2.32 Å", "move_over_0.5_Å": "9 O, 5 Zn, 3 Ga and 1 In", "bonds_broken": "2 In–O, 3 Ga–O and 7 Zn–O", "bonds_made": "1 Ga–O and 7 Zn–O"}, "saddle": {"its_unstable_mode_moves_most": "O", "moving_O's_metals": "Ga at 1.80 Å (4 O), In at 2.01 Å (4 O)", "atoms_within_3.5_Å_of_the_moving_O_xyz": "O 0.00 0.00 0.00; Ga 0.84 -1.33 -0.87; In 0.50 1.67 1.01; O -0.21 1.95 -2.08; O 1.80 -2.35 0.29; Zn -1.19 -0.45 2.74; Zn 1.50 1.20 -2.35; O 0.32 0.78 2.95; O 2.38 -0.72 -1.82; Zn -1.78 0.87 -2.38; O -0.10 -2.16 -2.23; O -1.17 2.92 1.15", "imaginary_wavenumber_cm⁻¹": 48}, "end": {"it_is": "an oxide ion", "its_anions": [{"atom": "O", "its_metals_(and_how_many_O_each_has)": "Ga at 1.96 Å (4 O), Zn at 1.98 Å (4 O), Zn at 1.99 Å (4 O), Zn at 2.17 Å (4 O)", "Bader_charge_e": -1.31}]}, "end_over_the_start_eV": {"r²SCAN": 0.36, "HSE06": 0.19, "DD-PBE0": 0.15, "HISS": -0.09, "HSE06, relaxed": 0.18}, "barrier_eV": {"r²SCAN": 0.78, "HSE06": 0.65, "DD-PBE0": 0.63, "HISS": 0.47, "HSE06, relaxed": 0.65}, "barrier's_range_across_methods": {"eV": 0.31, "percent_of_their_mean": 48}, "repeats": [{"method": "Exact exchange with RPA correlation in our DFT code, on r²SCAN's orbitals, with a screening cutoff of 200 eV and at the same k-point and structures. The program warns of so coarse a mesh, but in one InGaZnO₄ cell a 2×2×2 one moved a level and two barriers of vacancies or H by under 0.01 eV (about 1% of a barrier).", "barrier_eV": 0.71}], "zero-point_change_eV": 0.03, "other_saddles_that_slow_it": [{"over_r²SCAN's_highest_eV": {"r²SCAN": -0.45, "HSE06": -0.34, "DD-PBE0": -0.32, "HISS": -0.23}, "imaginary_wavenumber_cm⁻¹": 64, "zero-point_change_eV": 0.03, "prefactor_THz": {"100 °C": 0.4, "250 °C": 0.45, "400 °C": 0.48}}], "rates": {"100 °C": {"prefactor_THz": 24.0, "log10_of_the_rate_per_second": {"r²SCAN": 2.9, "HSE06": 4.5, "DD-PBE0": 4.9, "HISS": 7.0, "HSE06, relaxed": 4.6}, "range_in_decades": 4.1}, "250 °C": {"prefactor_THz": 33.0, "log10_of_the_rate_per_second": {"r²SCAN": 6.0, "HSE06": 7.2, "DD-PBE0": 7.4, "HISS": 8.8, "HSE06, relaxed": 7.2}, "range_in_decades": 2.8}, "400 °C": {"prefactor_THz": 37.0, "log10_of_the_rate_per_second": {"r²SCAN": 7.7, "HSE06": 8.6, "DD-PBE0": 8.8, "HISS": 9.7, "HSE06, relaxed": 8.6}, "range_in_decades": 1.9}}, "notes": ["Its rates count the other saddle given too, while the barrier and the prefactor beside them are those of r²SCAN's highest alone. A height over it is from single points at both saddles, as the search left them, with spin tested only at a narrow gap. Relaxed HSE06 takes HSE06's.", "Much of the cell rearranges on the way, so its barrier and prefactor may depend strongly on the cell's size."]}, {"hop": "the spare oxide ion moves on", "the_spare's_place_moves,_whichever_O_takes_it,_by_Å": 2.95, "saddles_on_the_way": 1, "film's_change": {"furthest_move": "O by 1.79 Å", "move_over_0.5_Å": "6 O and 3 Zn", "bonds_broken": "3 In–O and 6 Zn–O", "bonds_made": "1 In–O and 8 Zn–O"}, "saddle": {"its_unstable_mode_moves_most": "O", "moving_O's_metals": "Ga at 1.87 Å (5 O), Zn at 1.94 Å (4 O), Zn at 2.00 Å (5 O)", "atoms_within_3.5_Å_of_the_moving_O_xyz": "O 0.00 0.00 0.00; Ga 0.31 1.71 -0.69; Zn -0.03 -1.93 0.20; Zn 0.57 0.31 1.89; Zn -1.69 -0.49 -1.83; O 1.30 2.07 0.97; O -0.99 1.34 -2.06; O -0.76 -1.74 1.91; O -1.28 -2.43 -1.29; O 1.88 1.78 -1.72; Zn -2.20 -0.54 2.35; In 3.10 1.15 -0.14; O -0.94 0.72 3.16; O 1.32 -3.11 -0.54", "imaginary_wavenumber_cm⁻¹": 91}, "end": {"it_is": "an oxide ion", "its_anions": [{"atom": "O", "its_metals_(and_how_many_O_each_has)": "Ga at 1.85 Å (5 O), Zn at 1.87 Å (5 O), Zn at 1.93 Å (4 O)", "Bader_charge_e": -1.3}]}, "end_over_the_start_eV": {"r²SCAN": 0.2, "HSE06": 0.08, "DD-PBE0": 0.07, "HISS": 0.04, "HSE06, relaxed": 0.07}, "barrier_eV": {"r²SCAN": 0.87, "HSE06": 0.89, "DD-PBE0": 0.9, "HISS": 1.01, "HSE06, relaxed": 0.88}, "barrier's_range_across_methods": {"eV": 0.14, "percent_of_their_mean": 15}, "zero-point_change_eV": -0.04, "rates": {"100 °C": {"prefactor_THz": 120.0, "log10_of_the_rate_per_second": {"r²SCAN": 2.3, "HSE06": 2.1, "DD-PBE0": 1.9, "HISS": 0.5, "HSE06, relaxed": 2.2}, "range_in_decades": 1.9}, "250 °C": {"prefactor_THz": 110.0, "log10_of_the_rate_per_second": {"r²SCAN": 5.7, "HSE06": 5.5, "DD-PBE0": 5.3, "HISS": 4.3, "HSE06, relaxed": 5.5}, "range_in_decades": 1.3}, "400 °C": {"prefactor_THz": 100.0, "log10_of_the_rate_per_second": {"r²SCAN": 7.5, "HSE06": 7.4, "DD-PBE0": 7.2, "HISS": 6.5, "HSE06, relaxed": 7.4}, "range_in_decades": 1.0}}}], "barriers_of_the_other_hops_that_were_found,_in_r²SCAN_at_the_lower_cutoff_eV": [1.03, 1.26, 1.6], "notes": ["While its hops were searched, it settled 0.13 eV under the first search's lowest form, in r²SCAN, and they start from there."]}, {"charge": "0", "start": {"it_is": "a peroxide ion", "bonds": ["O–O at 1.468 Å"], "its_anions": [{"atom": "O", "its_metals_(and_how_many_O_each_has)": "In at 2.22 Å (6 O)", "Bader_charge_e": -0.65}, {"atom": "O", "its_metals_(and_how_many_O_each_has)": "Ga at 1.92 Å (4 O), Ga at 2.08 Å (5 O), In at 2.39 Å (6 O)", "Bader_charge_e": -0.8}]}, "other_charges'_lowest_forms,_with_electrons_at_the_conduction_edge": {"−1": {"away_Å": 4.6, "over_this_start,_with_that_move_but_no_barrier_eV": {"r²SCAN": -1.13, "HSE06": -1.08, "DD-PBE0": -1.49, "HISS": -1.51, "HSE06, relaxed": -1.1}}, "−2": {"away_Å": 5.2, "over_this_start,_with_that_move_but_no_barrier_eV": {"r²SCAN": -2.3, "HSE06": -2.58, "DD-PBE0": -3.38, "HISS": -3.36, "HSE06, relaxed": -2.62}}}, "search": "36 relaxations at neighbouring places, 14 NEBs and 15 saddles, some of which may be the same", "hops": [{"hop": "the O–O bond passes to another pair of O", "saddles_on_the_way": 1, "film's_change": {"furthest_move": "O by 1.40 Å", "move_over_0.5_Å": "1 O and 1 Zn", "bonds_broken": "1 In–O and 1 Zn–O", "bonds_made": "2 Zn–O"}, "saddle": {"its_unstable_mode_moves_most": "O", "bonds": ["O–O at 1.879 Å", "O–O at 1.960 Å"], "its_anions": [{"atom": "O", "its_metals_(and_how_many_O_each_has)": "Zn at 2.05 Å (5 O), Ga at 2.15 Å (5 O), In at 2.43 Å (7 O)", "Bader_charge_e": -0.68}, {"atom": "O", "its_metals_(and_how_many_O_each_has)": "Ga at 1.88 Å (5 O), Zn at 2.04 Å (5 O), In at 2.17 Å (5 O)", "Bader_charge_e": -1.0}, {"atom": "O", "its_metals_(and_how_many_O_each_has)": "Ga at 1.88 Å (4 O), Ga at 2.02 Å (5 O), In at 2.41 Å (6 O), In at 2.42 Å (7 O)", "Bader_charge_e": -1.14}], "moving_O's_metals": "Zn at 2.05 Å (5 O), Ga at 2.15 Å (5 O), In at 2.43 Å (7 O)", "atoms_within_3.5_Å_of_the_moving_O_xyz": "O 0.00 0.00 0.00; O 1.43 -0.99 -0.72; O -1.42 1.32 0.28; Zn -0.46 -1.63 -1.15; Ga 1.61 0.83 -1.17; In 0.50 1.65 1.71; O 0.40 1.78 -2.17; O 2.20 1.77 0.36; O 0.36 -0.09 2.86; Ga -2.68 0.71 -0.99; In -1.06 -1.45 2.39; O -1.42 -2.61 0.59; O -2.41 -0.92 -1.72; In -0.92 3.14 -1.21", "imaginary_wavenumber_cm⁻¹": 287}, "end": {"it_is": "a peroxide ion", "bonds": ["O–O at 1.499 Å"], "its_anions": [{"atom": "O", "its_metals_(and_how_many_O_each_has)": "Ga at 1.87 Å (4 O), In at 2.17 Å (5 O), Zn at 2.41 Å (5 O)", "Bader_charge_e": -0.75}, {"atom": "O", "its_metals_(and_how_many_O_each_has)": "Zn at 1.90 Å (5 O)", "Bader_charge_e": -0.66}]}, "end_over_the_start_eV": {"r²SCAN": 0.26, "HSE06": 0.27, "DD-PBE0": 0.27, "HISS": 0.27, "HSE06, relaxed": 0.26}, "barrier_eV": {"r²SCAN": 0.7, "HSE06": 1.07, "DD-PBE0": 1.13, "HISS": 1.38, "HSE06, relaxed": 1.08}, "barrier's_range_across_methods": {"eV": 0.68, "percent_of_their_mean": 64}, "repeats": [{"method": "Exact exchange with RPA correlation in our DFT code, on r²SCAN's orbitals, with a screening cutoff of 200 eV and at the same k-point and structures. The program warns of so coarse a mesh, but in one InGaZnO₄ cell a 2×2×2 one moved a level and two barriers of vacancies or H by under 0.01 eV (about 1% of a barrier).", "barrier_eV": 0.75}], "zero-point_change_eV": -0.06, "rates": {"100 °C": {"prefactor_THz": 34.0, "log10_of_the_rate_per_second": {"r²SCAN": 4.1, "HSE06": -1.0, "DD-PBE0": -1.8, "HISS": -5.1, "HSE06, relaxed": -1.0}, "range_in_decades": 9.2}, "250 °C": {"prefactor_THz": 26.0, "log10_of_the_rate_per_second": {"r²SCAN": 6.7, "HSE06": 3.1, "DD-PBE0": 2.5, "HISS": 0.1, "HSE06, relaxed": 3.0}, "range_in_decades": 6.6}, "400 °C": {"prefactor_THz": 23.0, "log10_of_the_rate_per_second": {"r²SCAN": 8.1, "HSE06": 5.3, "DD-PBE0": 4.9, "HISS": 3.0, "HSE06, relaxed": 5.3}, "range_in_decades": 5.1}}}], "barriers_of_the_other_hops_that_were_found,_in_r²SCAN_at_the_lower_cutoff_eV": [0.86, 1.29, 1.34, 1.49, 1.57, 2.15], "notes": ["r²SCAN's search also met a minimum 0.33 eV under the start, with the defect 3.5 Å away and 4 of the atoms moved by over 0.5 Å.", "In r²SCAN, HSE06, DD-PBE0, HISS and relaxed HSE06, another charge's lowest form lies under the top of every hop that was found, so it may sooner change its charge in a film that has free electrons. Doing so in place may take more."]}], "note_on_the_runs": "A run of rough relaxations has up to four, with the time of all and the steps of the longest.", "run_times": ["rough r²SCAN relaxations of a search, in our DFT code, 22 runs (169 atoms): 221 to 1,782 s each on 4 vCPUs (AMD EPYC, AMD EPYC 9755, Intel Xeon).", "rough r²SCAN bands, with their saddles and descents, in our DFT code, 53 runs (169 atoms): 139 to 5,575 s each on 4 vCPUs (AMD EPYC, AMD EPYC 9755, Intel Xeon).", "r²SCAN saddle search and single point, in our DFT code, 3 runs (169 atoms): 255 to 385 s each on 8 vCPUs (AMD EPYC, AMD EPYC 9755).", "single points in HSE06, DD-PBE0, HISS, with the search for lower states, in our DFT code, 6 runs (169 atoms): 39 to 59 s each on one H100.", "HSE06 saddle search and single point, in our DFT code, 3 runs (169 atoms): 27 to 58 s each on one H100.", "r²SCAN relaxation and single point, in our DFT code, 3 runs (169 atoms): 211 to 346 s each on 8 vCPUs (AMD EPYC, AMD EPYC 9755, Intel Xeon).", "HSE06 relaxation and single point, in our DFT code, 3 runs (169 atoms): 21 to 27 s each on one H100.", "the whole cell's rough r²SCAN force constants, by finite differences, in our DFT code, 6 runs (169 atoms): 195 to 240 s each on one H100.", "single point with r²SCAN, then the RPA, in our DFT code, 4 runs (169 atoms): 93 to 97 s each on one H100.", "single points in r²SCAN, HSE06, DD-PBE0, HISS, with the search for lower states, in our DFT code, 2 runs (169 atoms): 40 to 41 s each on one H100."]}